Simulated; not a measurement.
{"film": "amorphous In–Ga–Zn oxide (In:Ga:Zn = 1:1:2)", "defect": "one added F", "series": "Added F atoms in amorphous In–Ga–Zn oxide (In:Ga:Zn = 1:1:2), from site to site", "method": "Plane-wave PAW DFT in our DFT code, at the one k-point (¼, ¼, ¼) and at the film's own fixed lattice. r²SCAN found the structures, with the middle of a smooth cutoff at 330 eV in the searches and then at 540 eV. HSE06, DD-PBE0 and HISS are single points at those structures, at 510 eV. DD-PBE0 has 1/ε∞ = 0.28 of exact exchange, by the film's calculated ε∞, and HISS is a double range-separated hybrid. An even number of electrons was relaxed without spin, and then tested for a lower magnetic state in r²SCAN, but not in the hybrids. \"HSE06, relaxed\" is no single point, but has each structure converged again in HSE06. At each charge DFT relaxed starting structures about the site. Where a first round of those gave a form of the wanted sort, with an even number of electrons, a learned potential proposed more. The lowest form of that sort was taken, which needn't be the lowest in the cell. Where hops were searched, it then settled, step by step, into any lower minimum that it reaches with its charge kept, either over less than 0.2 eV or, if that minimum is no hop away, by a way no higher than its lowest hop. The film wasn't annealed about it. Only the ion F⁻ was searched, between the film's atoms or in the place of an O that it pushes out. The first starts lay within about 3.5 Å of the chosen O, and were followed wherever they relaxed to. A hop moves the defect by over 1.5 Å, or changes which anions are bonded to each other. It keeps its charge all the way, and in r²SCAN has a barrier back of at least 0.15 eV. Ways on which the charge leaves for a band weren't aimed at, and don't count. A move of under 2.5 Å counts only if the ion both loses a metal and gains one. Changing places with an O was hardly searched. A hop may only cross the void that it's in, and leaving that can take several times as much, so the lowest doesn't show how mobile it is. A hop's barrier is r²SCAN's highest saddle over the start, with no zero-point energy or correction for images. Where it has several, those within 0.1 eV of that one were tested too, and some lower ones, as where its prefactor is large. Its rate adds the waiting time over any of them that lengthens the wait by a quarter or more in some method. An untested one may still be the slowest. A rate is along that one way, and counts no time in any minimum but the start. A hop's end may fall further. A single hop may be undone, so these aren't the activation energies of diffusion. Climbing-image nudged elastic bands (NEBs) ran towards the likeliest neighbouring minima. A saddle was sought at each hump, and any that converged was relaxed down both sides, until saddles, or NEBs with no hump, joined the two ends, or a few rounds had run. The lowest hops found are given, with each sort of end in turn. Rates are from harmonic transition-state theory with quantum modes and no thermal expansion, times Skodje and Truhlar's tunnelling factor for a parabolic barrier. A prefactor is one saddle's rate divided by exp(−barrier/kT), so it includes the zero-point energy, which the barrier leaves out. Every method's rate has r²SCAN's prefactor, in which any other mode within 15 cm⁻¹ of zero counts as 15. The modes are the whole cell's, at the lower cutoff. Structures and charges are r²SCAN's. A way that was still unjoined after a few rounds of NEBs was dropped, unless those put it under every joined hop, in which case more were run. In, Ga and Zn count as bonded to O, F or N within 2.65, 2.35 and 2.5 Å, and to Cl within 0.35 more. Two anions are bonded within 2.1 Å, or 2.3 with Cl. A metal's count of O leaves out an added O₂. Its bond to O is broken or made if it passes that length by 0.15 Å on both sides.", "film's_making": "The film is modelled by 8 cubic, periodic and stoichiometric cells of 162 atoms, with no surface and no hydrogen of their own. A learned potential cooled each from a melt, at 30 K/ps from 1,900 to 700 K, at no pressure. Most compositions were cooled more slowly, but those like this one then tend to crystallise. r²SCAN relaxed the cells to zero pressure, though a cube keeps a shear stress of about 1 GPa, and aged them: it put a vacancy (neutral, and +2) or a proton at each O, or a hydride beside each metal atom, relaxed, undid that and relaxed again, and kept any form that was over 0.04 eV lower with no O–O or metal–metal bond. A wider search can still find lower ones. A sputtered or ALD film isn't made so, and its structure may differ.", "known_errors": "At 14 sites of seven such defects in two compositions, r²SCAN's search was repeated with about twice the starts and paths. Two, of F and Cl in an O's place, found lower starts and hadn't ended. Of the others' 14 lowest barriers, eight stayed within 0.05 eV, and six fell, by 3 to 23%, so a lower hop is often missed. Converged again in cells four times as large, in r²SCAN at the lower cutoff, 13 barriers moved by 0.06 eV (root mean square; 4% of their mean), and one of them by about 20%. Another, which moves 26 atoms, didn't converge there. At the same structures, 94 r²SCAN barriers, none of them O₂'s, differed in VASP by 0.05 eV (root mean square; 4% of their mean), and the oxide ion's by 9%. Against the RPA at the same structures, 131 barriers of F, Cl, N₂ and the oxide ion differed by 8% in r²SCAN, 4% in HSE06, 5% in DD-PBE0 and 14% in HISS (root mean squares, over their mean of 1.3 eV). These defects' prefactors weren't tested, and nor was the harmonic approximation.", "lab_check": "We know of no measured barrier or rate that is surely this defect's, so these values are unchecked.", "cell": {"atoms": "In18 Ga18 Zn36 O90", "side_Å": 12.61, "film's_density_g/cm³": 5.67}, "site": "cell 3, site 109, an O that was chosen at random, apart from its cell's others", "charges": [{"charge": "−1", "start": {"it_is": "a fluoride ion", "its_anions": [{"atom": "F", "its_metals_(and_how_many_O_each_has)": "In at 2.14 Å (5 O), In at 2.22 Å (5 O), In at 2.36 Å (5 O), Zn at 2.42 Å (4 O)", "Bader_charge_e": -0.8}]}, "search": "21 relaxations at neighbouring places, 20 NEBs and 28 saddles, some of which may be the same", "hops": [{"hop": "F moves to another place", "its_move_Å": 2.71, "its_metals": {"kept": "In", "lost": "In2Zn", "gained": "In"}, "saddles_on_the_way": 2, "film's_change": {"furthest_move": "F by 2.71 Å", "move_over_0.5_Å": "1 F, 3 O, 1 In and 1 Zn", "bonds_broken": "3 In–O and 1 Zn–O", "bonds_made": "1 In–O and 2 Zn–O"}, "saddle": {"its_unstable_mode_moves_most": "F", "its_anions": [{"atom": "F", "its_metals_(and_how_many_O_each_has)": "In at 2.19 Å (4 O), In at 2.25 Å (5 O), In at 2.52 Å (5 O)", "Bader_charge_e": -0.82}], "atoms_within_3.5_Å_of_the_moving_F_xyz": "F 0.00 0.00 0.00; In -1.85 0.98 0.65; In -0.45 -2.02 -0.90; O 1.34 -1.04 -1.76; O -0.38 0.99 2.24; In 2.40 -0.75 0.12; O 0.90 -2.28 0.81; O -1.49 1.85 -1.20; O -2.16 -0.77 -1.43; In 0.49 -0.94 2.52; In 1.39 1.06 -2.21; O 2.80 1.15 -0.62; Ga -1.81 0.69 -2.53; O 2.57 -0.54 2.25; Zn 0.79 2.42 2.37", "imaginary_wavenumber_cm⁻¹": 70}, "end": {"it_is": "a fluoride ion", "its_anions": [{"atom": "F", "its_metals_(and_how_many_O_each_has)": "In at 2.16 Å (5 O), In at 2.31 Å (5 O)", "Bader_charge_e": -0.82}]}, "end_over_the_start_eV": {"r²SCAN": 0.35, "HSE06": 0.35, "DD-PBE0": 0.38, "HISS": 0.46, "HSE06, relaxed": 0.34}, "barrier_eV": {"r²SCAN": 0.53, "HSE06": 0.51, "DD-PBE0": 0.52, "HISS": 0.52, "HSE06, relaxed": 0.49}, "barrier's_range_across_methods": {"eV": 0.03, "percent_of_their_mean": 7}, "zero-point_change_eV": -0.01, "rates": {"100 °C": {"prefactor_THz": 10.0, "log10_of_the_rate_per_second": {"r²SCAN": 5.9, "HSE06": 6.2, "DD-PBE0": 6.0, "HISS": 6.0, "HSE06, relaxed": 6.4}, "range_in_decades": 0.5}, "250 °C": {"prefactor_THz": 11.0, "log10_of_the_rate_per_second": {"r²SCAN": 7.9, "HSE06": 8.1, "DD-PBE0": 8.0, "HISS": 8.0, "HSE06, relaxed": 8.3}, "range_in_decades": 0.3}, "400 °C": {"prefactor_THz": 11.0, "log10_of_the_rate_per_second": {"r²SCAN": 9.1, "HSE06": 9.2, "DD-PBE0": 9.2, "HISS": 9.1, "HSE06, relaxed": 9.3}, "range_in_decades": 0.3}}}, {"hop": "F moves to another place", "its_move_Å": 2.58, "its_metals": {"kept": "In", "lost": "In2Zn", "gained": "In"}, "saddles_on_the_way": 1, "film's_change": {"furthest_move": "F by 2.58 Å", "move_over_0.5_Å": "1 F and 1 O", "bonds_broken": "1 Ga–O"}, "saddle": {"its_unstable_mode_moves_most": "F", "its_anions": [{"atom": "F", "its_metals_(and_how_many_O_each_has)": "In at 2.03 Å (5 O), In at 2.28 Å (5 O)", "Bader_charge_e": -0.81}], "atoms_within_3.5_Å_of_the_moving_F_xyz": "F 0.00 0.00 0.00; In -1.17 0.81 -1.46; In 1.85 -0.99 0.89; O 0.10 -1.57 1.83; O 2.33 0.61 -0.37; O -2.46 -0.47 -0.12; In -1.74 -0.68 1.97; O -1.31 2.74 -0.69; Zn -1.99 -2.36 -0.61; O -0.76 -0.83 -2.98; O -1.26 1.24 2.69; O 0.25 1.54 -2.85; O 2.27 -2.30 -0.77; In 0.92 -2.13 -2.42; Zn 2.51 2.26 0.40", "imaginary_wavenumber_cm⁻¹": 138}, "end": {"it_is": "a fluoride ion", "its_anions": [{"atom": "F", "its_metals_(and_how_many_O_each_has)": "In at 2.14 Å (5 O), In at 2.22 Å (5 O)", "Bader_charge_e": -0.79}]}, "end_over_the_start_eV": {"r²SCAN": 0.17, "HSE06": 0.21, "DD-PBE0": 0.24, "HISS": 0.33, "HSE06, relaxed": 0.2}, "barrier_eV": {"r²SCAN": 0.75, "HSE06": 0.77, "DD-PBE0": 0.79, "HISS": 0.87, "HSE06, relaxed": 0.78}, "barrier's_range_across_methods": {"eV": 0.11, "percent_of_their_mean": 14}, "zero-point_change_eV": -0.01, "rates": {"100 °C": {"prefactor_THz": 2.6, "log10_of_the_rate_per_second": {"r²SCAN": 2.2, "HSE06": 2.0, "DD-PBE0": 1.7, "HISS": 0.7, "HSE06, relaxed": 1.9}, "range_in_decades": 1.5}, "250 °C": {"prefactor_THz": 2.4, "log10_of_the_rate_per_second": {"r²SCAN": 5.1, "HSE06": 4.9, "DD-PBE0": 4.8, "HISS": 4.0, "HSE06, relaxed": 4.9}, "range_in_decades": 1.1}, "400 °C": {"prefactor_THz": 2.4, "log10_of_the_rate_per_second": {"r²SCAN": 6.7, "HSE06": 6.6, "DD-PBE0": 6.5, "HISS": 5.9, "HSE06, relaxed": 6.6}, "range_in_decades": 0.9}}}], "barriers_of_the_other_hops_that_were_found,_in_r²SCAN_at_the_lower_cutoff_eV": [1.27, 1.45]}], "note_on_the_runs": "A run of rough relaxations has up to four, with the time of all and the steps of the longest.", "run_times": ["rough r²SCAN relaxations of a search, in our DFT code, 6 runs (163 atoms): 224 to 1,698 s each on 4 vCPUs (AMD EPYC, Intel Xeon).", "rough r²SCAN bands, with their saddles and descents, in our DFT code, 20 runs (163 atoms): 194 to 5,704 s each on 4 vCPUs (AMD EPYC, Intel Xeon).", "r²SCAN saddle search and single point, in our DFT code, 2 runs (163 atoms): 376 to 439 s each on 8 vCPUs (Intel Xeon).", "single points in HSE06, DD-PBE0, HISS, with the search for lower states, in our DFT code, 3 runs (163 atoms): 937 to 2,243 s each on 16 vCPUs (AMD EPYC, Intel Xeon).", "HSE06 saddle search and single point, in our DFT code, 2 runs (163 atoms): 932 to 1,314 s each on 16 vCPUs (AMD EPYC, Intel Xeon).", "r²SCAN relaxation and single point, in our DFT code, 2 runs (163 atoms): 179 to 590 s each on 8 vCPUs (AMD EPYC, Intel Xeon).", "single points in HSE06, DD-PBE0, HISS, with the search for lower states, in our DFT code (163 atoms): 41 s on one H100.", "HSE06 relaxation and single point, in our DFT code, 2 runs (163 atoms): 403 to 503 s each on 16 vCPUs (AMD EPYC).", "the whole cell's rough r²SCAN force constants, by finite differences, in our DFT code, 3 runs (163 atoms): 11,615 to 31,580 s each on 4 vCPUs (AMD EPYC, Intel Xeon)."]}